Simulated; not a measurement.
{"formula": "Ag3SbF12", "space_group": "P-1", "property": "Bader charges", "method": {"name": "r²SCAN, with Bader's analysis of the density", "program": "our DFT code", "known_error": "In our tests on over 100 crystals, our DFT code's and VASP's mean charges of an element differed by 0.01 e in the median, and by about 0.3 e at most, in perchlorates, where our DFT code's match a calculation with all the electrons."}, "notes": ["Sites are numbered by element in the order of the structure's list, and are given only where an element's atoms differ by 0.05 e or more.", "A Bader charge is not an oxidation state: in a salt it's usually smaller, and in an alloy it also counts how the atoms share the space.", "Our own script averages the atoms' charges, and gives any maximum of the density on a bond between two like atoms of a non-metal or metalloid to those atoms.", "The values leave out spin–orbit coupling.", "The remaining notes are on the crystal's structure and ground state.", "r²SCAN can choose the wrong magnetic order, or give one to a crystal that really has none."], "caution": "The crystal's structure or ground state is in some doubt; see the notes after the results.", "values": {"mean_charges_e": {"Ag": 1.41, "Sb": 3.4, "F": -0.64}, "charges_of_unlike_sites_e": {"Ag1": 1.44, "Ag2": 1.29, "Ag3": 1.51, "F1": -0.58, "F2": -0.56, "F3": -0.71, "F4": -0.57, "F5": -0.7, "F6": -0.7}, "mean_basin_volumes_Å3": {"Ag": 14.7, "Sb": 8.2, "F": 15.2}}, "structure": {"cell": {"a": 5.321, "b": 5.751, "c": 7.857, "alpha": 80.23, "beta": 84.71, "gamma": 87.17}, "sites": [["Ag", "1a", 0, 0, 0], ["Ag", "1b", 0, 0, 0.5], ["Ag", "1e", 0.5, 0.5, 0], ["Sb", "1h", 0.5, 0.5, 0.5], ["F", "2i", 0.1045, 0.0048, 0.7432], ["F", "2i", 0.186, 0.6654, 0.0718], ["F", "2i", 0.2332, 0.3583, 0.414], ["F", "2i", 0.336, 0.2019, 0.0571], ["F", "2i", 0.2991, 0.5129, 0.708], ["F", "2i", 0.3686, 0.8062, 0.4087]], "relaxed_in": "r²SCAN", "starting_structure": "a guess, made by putting other elements into another crystal's structure, and relaxing or resizing it with learned potentials"}, "ground_state": {"method": "r²SCAN", "program": "our DFT code", "energy_above_hull_meV_per_atom": 2, "magnetic_order": "ferrimagnetic"}, "notes_on_the_results": {"notes": ["The remaining notes are on the crystal's structure and ground state.", "Its opposed Ag moments are equal, as in an antiferromagnet, and it counts as ferrimagnetic only because no symmetry relates their sites.", "Without a U, the gap in r²SCAN of a compound with moments on an open d shell can be several times too narrow."]}, "run_times": {"this_property": ["Our DFT code, r²SCAN single point with Bader charges (16 atoms, 168 k-points, spin-polarised): 53 s on 16 vCPUs (AMD EPYC)."]}}